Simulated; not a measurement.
{"formula": "Fr2VTeSe2", "space_group": "C2/m", "property": "magnetic ground state among collinear orders", "method": {"name": "r²SCAN+rVV10", "program": "dft", "known_error": "On insulators without a U in our tests, it told rightly whether a magnet has a net moment or is an antiferromagnet in 124 of 135, missed measured ordered moments by 0.4 μB on average, and gave an order to 9 of 22 that really have none."}, "notes": ["The moments are spins alone, and a site's is that within a sphere whose radius is about 0.4 of its atom's shortest bond.", "The values with spin–orbit coupling rest on a further run, with no atom moved and the spins started along c. All the others leave it out.", "Nearly all the compounds of Fr from which the hull is built are copies of like elements' compounds, so a missing competing phase is likelier than usual.", "Without a U, the gap in r²SCAN+rVV10 of a compound with moments on an open d shell can be several times too narrow."], "caution": "Some of these results are doubtful; see the notes after them.", "structure": {"cell": {"a": 14.577, "b": 7.684, "c": 10.603, "beta": 125.24}, "sites": [["Fr", "4i", 0.0733, 0, 0.3542], ["Fr", "4i", 0.2751, 0, 0.1646], ["V", "4i", 0.3996, 0, 0.8441], ["Te", "4i", 0.4, 0, 0.6082], ["Se", "4g", 0, 0.2552, 0], ["Se", "4i", 0.2217, 0, 0.7797]], "relaxed_in": "r²SCAN+rVV10", "starting_structure": "a guess, made by putting other elements into another crystal's structure, with its cell estimated from like compounds, by learned potentials and a fit to DFT's volumes"}, "values": {"magnetic_order": "antiferromagnetic", "kind_of_order_is_decided_in_this_method": true, "net_moment_μB_per_formula_unit": 0.0, "site_moments_μB": {"V": [0.5, -0.5]}, "with_spin_orbit": {"sizes_of_spin_moments_μB": {"V": 0.51}}, "without_it_on_the_same_k_points": {"sizes_of_spin_moments_μB": {"V": 0.5}}, "list_of_orders": [{"order": "the ground state's order (spins opposed in all of the V–V pairs at 2.89 Å, half at 7.09 Å and half at 7.83 Å)", "energy_meV_per_magnetic_atom": -92}, {"order": "spins opposed in all of the V–V pairs at 2.89 Å, none at 7.09 Å and none at 7.83 Å", "energy_meV_per_magnetic_atom": -92}, {"order": "spins opposed in all of the V–V pairs at 2.89 Å, all at 7.09 Å and all at 7.83 Å", "energy_meV_per_magnetic_atom": -92}, {"order": "spins opposed in all of the V–V pairs at 2.89 Å, all at 7.09 Å and none at 7.83 Å", "energy_meV_per_magnetic_atom": -92}, {"order": "parallel spins (1.0 μB on V)", "energy_meV_per_magnetic_atom": 0}]}, "ground_state": {"method": "r²SCAN+rVV10", "program": "dft", "energy_above_hull_meV_per_atom": 23}, "notes_on_the_results": {"notes": ["By their coarse meshes of k-points, the list's energies can be several meV off.", "Spins are opposed in all of the V–V pairs at 2.89 Å. The spins form (111) layers 2.3 Å apart, two up and two down.", "This is the lowest state found from 18 collinear starts. The list's distances and energies, per V, are from rougher runs with fewer k-points, on one structure close to the final one. With the two compared states relaxed and with the full k-points, this state lies 59 meV per V below parallel spins. The list leaves out further states, from −0.3 up. In the list, the state at 0 is a metal."]}}